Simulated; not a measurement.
{"formula": "ZrRuGa", "space_group": "P-62m", "property": "orbital make-up of the electronic states", "method": {"name": "r²SCAN, with Löwdin's projections of the states", "program": "our DFT code", "known_error": "In our tests on 61 crystals, our DFT code and VASP agreed within 0.05 eV on a centre and 1 point on a share nine times in ten, but another choice of orbitals often changes a share by 10 to 60% of itself, and typically moves a centre by 0.1 eV, or by 0.3 for an early metal's d and 0.7 for a metal's p."}, "notes": ["Our DFT code projects the states on free atoms' orbitals, made orthogonal by Löwdin's method, and our own script averages over energy, so counts and shares are approximate.", "A shell's centre is the mean energy of the middle 80% of its filled states, over all its element's atoms, and its marks are the means around their 10% and 90% points. Its count includes its share of the bonds, so a formally empty shell has one too.", "Energies are from the Fermi level, and states are counted down to −12 eV, or −17 for Zr 4d, Ga 4s and Ga 4p. A shell may have gaps between its marks, so its centre is a mean and needn't be a level. Weight in a distant band can pull a mark far out, and the centre too.", "Densities of states are of both spins, and are converged to about 5%, except beside narrow peaks and in dips. Those at the Fermi level are averaged over about 0.1 eV, so beside a steep edge they take in its tail.", "The rest of the states lies in shells that aren't named, such as most elements' outer s, or in no orbital, as between the atoms. Most metals' empty p shells aren't projected on, so their neighbours' counts and shares take in part of that weight."], "caution": "The crystal's structure or ground state is in some doubt; see the notes after the results.", "structure": {"cell": {"a": 7.073, "c": 3.419}, "sites": [["Zr", "3f", 0.4036, 0, 0], ["Ru", "3g", 0.7427, 0, 0.5], ["Ga", "1a", 0, 0, 0], ["Ga", "2d", "1/3", "2/3", 0.5]], "relaxed_in": "r²SCAN", "starting_structure": "a guess, made by putting other elements into another crystal's structure, and relaxing or resizing it with learned potentials"}, "values": {"filled_shells": {"Zr 4d": {"electrons_per_atom": 3.0, "centre_eV": -2.26, "lower_mark_eV": -5.6, "upper_mark_eV": -0.5}, "Ru 4d": {"electrons_per_atom": 7.3, "centre_eV": -2.33, "lower_mark_eV": -4.1, "upper_mark_eV": -1.1}, "Ga 4s": {"electrons_per_atom": 1.1, "centre_eV": -7.08, "lower_mark_eV": -8.3, "upper_mark_eV": -3.5}, "Ga 4p": {"electrons_per_atom": 2.3, "centre_eV": -2.74, "lower_mark_eV": -5.0, "upper_mark_eV": -0.7}}, "states_at_the_fermi_level_per_eV_per_atom": 0.27, "mean_states_per_eV_per_atom_in_ranges_from_the_fermi_level": {"−1.5 to 0 eV": 0.76, "−0.3 to 0 eV": 0.37, "0 to 0.3 eV": 0.16, "0 to 1.5 eV": 0.61}, "shares_at_the_fermi_level_percent": {"Zr 4d": 54, "Ru 4d": 26, "Ga 4p": 14, "Ga 4s": 2, "the rest": 5}, "states_at_the_fermi_level_per_eV_per_atom_of_its_element": {"Zr 4d": 0.44, "Ru 4d": 0.21, "Ga 4s": 0.013, "Ga 4p": 0.11}}, "ground_state": {"method": "r²SCAN", "program": "our DFT code", "energy_above_hull_meV_per_atom": 0, "magnetic_order": "none"}, "notes_on_the_results": {"notes": ["Within 1.5 eV of the Fermi level the density of states, per eV and atom and averaged over about 0.1 eV, is highest (1.44) at the lower end of that range. Within 1.5 eV of the Fermi level it is lowest (0.15) at +0.20 eV.", "The remaining notes are on the crystal's structure and ground state.", "Learned potentials relaxed some other structures of this formula and put them higher, and DFT didn't calculate them, so one may still be lower."]}, "run_times": {"this_property": ["Our DFT code, r²SCAN single point with density of states (9 atoms, 360 k-points, 2,299-point k-mesh for the density of states): 24 s on 16 vCPUs (AMD EPYC)."]}}